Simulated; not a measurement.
{"material": "P6₃/mcm Ti₅Si₃(0001) on Pmn2₁ AgCu₂PS₄(010)", "family": "metals on semiconductors and insulators", "design": {"substrate": "AgCu2PS4", "film": "Ti5Si3", "fit": 1}, "method": "One abrupt interface between two stoichiometric slabs in vacuum, at 0 K, with the film strained to the substrate. Indices are on the axes of each space group's standard setting. Each crystal was relaxed beforehand in r²SCAN+rVV10 in VASP. The learned potential PET-MAD ranked its faces and endings, and with D3 chose the arrangement, and but for magnetic metals and some other magnets set the film's thinning and inner displacements and each slab's far face, which DFT holds as they are. r²SCAN+rVV10 in our DFT code (PAW, 480 eV, dipole correction) relaxed up to 6 Å on each side of the interface, and the same atoms of each slab alone, for up to three pairs of endings. The values are those of the pair with the highest work of separation less the cost of its two cuts, which is the potential's less what the bare slabs gain in DFT. Band edges are those of the unstrained bulk crystals in HSE06, plus any spin–orbit shift from r²SCAN in VASP, lined up by the atoms' potentials in each slab's middle, and followed to the interface along any field there.", "check_against_measurements": {"summary": "The barriers were compared with published measurements on 249 pairs, whatever face was measured and with a pair's two barriers related by its measured gap, and were 0.45 eV off for electrons and 0.53 for holes (root mean square), with the largest misses on wide gaps. Their differences between two substrates under one metal beat predicting none, though for electrons only narrowly without the gaps of over 5 eV, but those between two metals on one substrate didn't: they were 0.44 eV off against 0.38, though 70% of those measured at 0.2 eV or more had the right sign. The works were compared with those of 62 pairs, mostly from liquid drops on ceramics or glass and then raised by 28% (the median by which the solid metals' calculated surface energies exceed their liquids' measured surface tensions), and were 0.76 J/m² too high on average, most of all on nitrides, SiC and diamond, and their differences were worse than predicting none (1.04 against 0.54 J/m²). The dipole is unchecked. Where two metals' barriers were calculated to differ by 0.65 eV or more, the measured difference was typically a third of that, so a ranking of metals is the calculation's, and may not hold in real contacts. The 25 electron barriers that were calculated at 0.6 eV or less, with 1.5 eV or more for holes, were 0.5 eV too low on average. About a fifth of the library was added after this comparison: most of its magnets, ordered alloys and semimetals, every crystal of over 24 atoms, and those with Pr, Nd or a noble gas. Eleven electron barriers with those metals, seven of them Cr's, were then 0.77 eV off, or 0.43 without Cr on BN, which was 2.2 eV too low. Three more were stopped unfinished.", "properties": {"electron barrier": {"bar": "missed, with an error in a change of substrate of 0.63 eV, against a bar of 0.40 and 1.31 for predicting no change", "least_change_taken_as_resolved": "0.65 eV"}, "hole barrier": {"bar": "missed, with an error in a change of substrate of 0.80 eV, against a bar of 0.40 and 1.71 for predicting no change", "least_change_taken_as_resolved": "0.8 eV"}}, "failed": {"a barrier's change between two metals on one substrate": "an error of 0.44 eV, against a bar of 0.40 and 0.38 for predicting no change", "work of separation": "an error in a change of 1.04 J/m², against a bar of 0.45 and 0.54 for predicting no change"}}, "known_limit": "Against measurements of liquid metals on crystals with a gap, this method's works of separation did worse than predicting no change. They are those of ideal, clean faces, and can be many times the measured ones, above all on diamond, SiC and nitrides.", "warnings": ["Nothing tests how far the two crystals would react in time, or whether this interface could be grown. Other faces, endings or oxygen contents can give very different values."], "caution": "Some of these results are doubtful; see the notes after them.", "substrate": {"formula": "AgCu2PS4", "space_group": "Pmn2_1", "lattice_lengths_A": [7.581, 6.244, 6.148], "face": "(010)", "cells_in_the_ending": 1, "outer_planes_before_relaxing": "Cu₂S₂, PS at 0.8 Å, AgS at 1.2 Å, AgS at 3.0 Å", "on_the_relaxed_bare_face": "each element's outermost atom lies at a depth of 0.0 Å for S, 0.8 Å for Cu, 0.9 Å for P and 1.2 Å for Ag", "hse06_gap_eV": 2.49, "r2scan_rvv10_gap_without_spin_orbit_coupling_eV": 1.58, "spin_orbit_coupling_included": true, "bare_ionisation_energy_eV": 5.96, "bare_electron_affinity_eV": 3.46}, "film": {"formula": "Ti5Si3", "space_group": "P6_3/mcm", "lattice_lengths_A": [7.44, 7.44, 5.104], "face": "(0001)", "cells_in_the_ending": 1, "outer_planes_before_relaxing": "Ti₂, Ti₃Si₃ at 1.3 Å, Ti₂ at 2.6 Å", "on_the_relaxed_bare_face": "each element's outermost atom lies at a depth of 0.0 Å for Ti and 1.2 Å for Si", "note": "The lattice lengths are the unstrained crystal's, and the bare levels the strained film's.", "bare_work_function_eV": 2.85}, "fit": "2 cells of Ti₅Si₃(0001) on 2 of AgCu₂PS₄(010), with [11-20] along [100], in 93.2 Å² and 176 atoms; the film is strained by +1.9% and −4.6% in the plane and +0.7% along its normal", "values": {"electron_barrier_eV": 1.82, "hole_barrier_eV": 0.68, "work_of_separation_J_per_m2": 3.08, "shortest_distance_across_A": 2.3, "interface_dipole_eV": -2.43}, "standard_errors": {"electron_barrier_eV": 0.2, "hole_barrier_eV": 0.2, "interface_dipole_eV": 0.2}, "definitions": {"electron_barrier_eV": "The substrate's conduction edge less the Fermi level.", "hole_barrier_eV": "The Fermi level less the substrate's valence edge.", "work_of_separation_J_per_m2": "The energy to part the interface into two relaxed slabs, with the film still strained.", "shortest_distance_across_A": "The shortest distance between an atom of the substrate and one of the film.", "interface_dipole_eV": "How far joining raises the film's levels against the substrate's, from where a common vacuum level puts them.", "standard_errors": "Rough allowances for tied endings, a field in a slab, charge in r²SCAN's bands or a semimetal's gap on the k-mesh. They aren't statistical, and leave out the method's own error."}, "search": ["the learned potential PET-MAD, with D3's dispersion, relaxed 32 placings of 3 pairs of endings, and has a work of separation of 3.29 J/m² for this one", "AgCu₂PS₄ ends, before relaxing and in one cell of its face, in Cu₂S₂, PS at 0.8 Å, AgS at 1.2 Å, AgS at 3.0 Å", "Ti₅Si₃ ends, before relaxing and in one cell of its face, in Ti₂, Ti₃Si₃ at 1.3 Å, Ti₂ at 2.6 Å"], "other_endings": ["in the same DFT with Ti₅Si₃ ending in Ti, Ti₃Si₃ at 1.3 Å, Ti₂ at 2.6 Å (the cut goes through a plane of Ti₂, and leaves it partly filled, with Ti), which ranks 0.56 J/m² behind: electron barrier 1.72 eV, hole barrier 0.77 eV, dipole −1.98 eV and work of separation 2.56 J/m², with a bare work function of 3.21 eV for Ti₅Si₃ and Ti–S nearest across (its joined cell's furthest atom, of S, moved 2.75 Å; less sure, for a rearranged joined cell and the start of a reaction or of mixing)", "in the same DFT with Ti₅Si₃ ending in Ti₃Si₃, Ti₂ at 1.3 Å, Ti₃Si₃ at 2.6 Å, which ranks 1.42 J/m² behind: electron barrier 1.69 eV, hole barrier 0.81 eV, dipole −0.74 eV and work of separation 1.64 J/m², with a bare work function of 4.41 eV for Ti₅Si₃ and Ti–S nearest across (its joined cell's furthest atom, of Cu, moved 2.29 Å; less sure, for a rearranged joined cell and the start of a reaction or of mixing)"], "bonding": "shortest distance across 2.30 Å (Si–S, the film's atom first); contacts within 1.17 times their covalent radii and 0.7 Å of both atoms' shortest: Si–S 2.1 per nm² at 2.30–2.33 Å, Si–Cu 4.3 per nm² at 2.34–2.52 Å, Ti–S 23.6 per nm² at 2.36–2.79 Å, Ti–Cu 12.9 per nm² at 2.50–2.98 Å, Ti–P 1.1 per nm² at 2.59 Å", "structure": {"cell_A": [[0.0, 7.581, 0.0], [-12.296, 0.0, 0.0], [0.0, 0.0, 43.2]], "symbols": "S S Cu Cu S P Ag S S Ag P S Cu Cu S S S S Cu Cu S P Ag S S Ag P S Cu Cu S S S S Cu Cu S P Ag S S Ag P S Cu Cu S S S S Cu Cu S P Ag S S Ag P S Cu Cu S S S S Cu Cu S P Ag S S Ag P S Cu Cu S S S S Cu Cu S P Ag S S Ag P S Cu Cu S S Ti Ti Ti Si Si Si Ti Ti Ti Ti Ti Si Si Si Ti Ti Ti Ti Ti Si Si Si Ti Ti Ti Ti Ti Si Si Si Ti Ti Ti Ti Ti Si Si Si Ti Ti Ti Ti Ti Si Si Si Ti Ti Ti Ti Ti Si Si Si Ti Ti Ti Ti Ti Si Si Si Ti Ti Ti Ti Ti Si Si Si Ti Ti Ti Ti Ti Si Si Si Ti Ti", "substrate_atoms": 96, "positions_from_the_learned_potential_A": [[-0.81, 2.13, 6.6], [-0.81, 5.48, 6.61], [-2.88, 1.99, 7.4], [-2.89, 5.6, 7.4], [-4.13, 3.8, 7.11], [-0.05, 3.8, 7.51], [-6.21, 0.01, 7.84], [-3.68, 0.01, 8.02], [-0.53, 3.79, 9.57], [-3.07, 3.79, 9.58], [-3.1, 0.0, 10.02], [-1.04, 7.58, 10.21], [-6.14, 1.93, 10.74], [-6.14, 5.64, 10.75], [-3.87, 1.7, 10.91], [-3.87, 5.89, 10.91], [-0.79, 2.12, 12.91], [-0.79, 5.47, 12.91], [-3.04, 1.88, 13.05], [-3.04, 5.71, 13.05], [-4.11, 3.79, 13.64], [-0.02, 3.79, 13.85], [-6.14, 0.0, 14.1], [-3.64, 0.0, 14.2], [-0.56, 3.79, 15.85], [-3.06, 3.79, 15.95], [-3.1, 0.0, 16.2], [-1.04, 0.0, 16.41], [-6.12, 1.92, 17.0], [-6.12, 5.67, 17.0], [-3.86, 1.68, 17.14], [-3.86, 5.91, 17.14], [-0.7, 2.03, 19.14], [-0.79, 5.47, 19.09], [-2.94, 1.94, 19.22], [-3.05, 5.87, 19.34], [-3.99, 3.84, 19.85], [-0.21, 3.78, 20.18], [-5.95, 7.55, 20.17], [-3.46, 0.18, 20.58], [-2.29, 5.11, 23.96], [-2.32, 3.93, 21.73], [-2.05, 7.5, 22.13], [-1.43, 1.56, 23.65], [-6.42, 3.03, 24.33], [-7.49, 5.69, 23.81], [-4.82, 1.52, 23.8], [-5.13, 5.91, 24.54], [-6.96, 2.13, 6.6], [-6.96, 5.48, 6.61], [-9.03, 1.99, 7.4], [-9.03, 5.6, 7.4], [-10.28, 3.8, 7.11], [-6.2, 3.8, 7.51], [-0.06, 0.01, 7.84], [-9.83, 0.01, 8.02], [-6.68, 3.79, 9.57], [-9.22, 3.79, 9.58], [-9.24, 0.0, 10.02], [-7.18, 7.58, 10.21], [-12.28, 1.93, 10.74], [-12.29, 5.64, 10.75], [-10.02, 1.7, 10.91], [-10.02, 5.89, 10.91], [-6.93, 2.12, 12.91], [-6.93, 5.47, 12.91], [-9.19, 1.88, 13.05], [-9.19, 5.71, 13.05], [-10.26, 3.79, 13.64], [-6.17, 3.79, 13.85], [-12.28, 0.0, 14.1], [-9.79, 0.0, 14.2], [-6.71, 3.79, 15.85], [-9.21, 3.79, 15.95], [-9.25, 0.0, 16.2], [-7.19, 0.0, 16.41], [-12.27, 1.92, 17.0], [-12.27, 5.67, 17.0], [-10.01, 1.68, 17.14], [-10.01, 5.91, 17.14], [-6.89, 2.11, 19.17], [-6.87, 5.41, 19.15], [-9.2, 1.86, 19.3], [-9.12, 5.56, 19.26], [-10.36, 3.79, 19.95], [-6.1, 3.77, 20.27], [-0.01, 7.45, 20.76], [-9.85, 7.42, 20.33], [-7.8, 3.79, 22.82], [-9.84, 2.62, 22.01], [-9.28, 0.29, 22.29], [-7.21, 7.49, 22.44], [-3.21, 3.0, 24.29], [-9.81, 6.97, 24.25], [-10.81, 2.0, 24.66], [-11.04, 5.12, 23.9], [-6.3, 4.81, 36.34], [-4.85, 2.01, 36.41], [-9.54, 1.02, 36.33], [-8.56, 6.23, 36.4], [-4.85, 6.83, 36.6], [-7.28, 2.44, 36.4], [-6.86, 0.15, 35.38], [-8.99, 3.94, 35.38], [-9.52, 6.88, 33.91], [-4.85, 5.94, 33.95], [-6.32, 3.09, 33.92], [-7.3, 5.47, 33.98], [-11.0, 4.81, 33.95], [-8.54, 1.68, 33.98], [-8.93, 3.94, 32.68], [-6.92, 0.15, 32.68], [-6.33, 4.82, 31.4], [-4.85, 1.97, 31.4], [-9.5, 1.05, 31.4], [-8.56, 6.21, 31.4], [-4.85, 6.89, 31.4], [-7.28, 2.42, 31.4], [-6.9, 0.16, 30.12], [-8.94, 3.95, 30.13], [-9.49, 6.82, 28.84], [-4.84, 5.92, 28.85], [-6.35, 3.04, 28.85], [-7.26, 5.46, 28.92], [-11.0, 4.77, 28.79], [-8.57, 1.68, 28.88], [-8.87, 4.02, 27.53], [-6.99, 0.13, 27.54], [-6.32, 4.84, 26.45], [-4.85, 2.0, 26.27], [-9.52, 1.01, 26.47], [-8.5, 6.22, 26.08], [-4.87, 7.01, 26.53], [-7.34, 2.42, 26.36], [-6.75, 0.27, 24.83], [-9.12, 3.79, 24.79], [-0.16, 1.02, 36.34], [-11.0, 5.8, 36.41], [-3.39, 4.81, 36.33], [-2.42, 2.44, 36.4], [-11.0, 3.04, 36.6], [-1.13, 6.23, 36.4], [-0.71, 3.94, 35.38], [-2.84, 0.15, 35.38], [-3.37, 3.09, 33.91], [-11.0, 2.15, 33.95], [-0.18, 6.88, 33.92], [-1.16, 1.68, 33.98], [-4.85, 1.02, 33.95], [-2.39, 5.48, 33.98], [-2.78, 0.15, 32.68], [-0.77, 3.94, 32.68], [-0.18, 1.03, 31.4], [-11.0, 5.76, 31.4], [-3.35, 4.84, 31.4], [-2.42, 2.42, 31.4], [-11.0, 3.1, 31.4], [-1.13, 6.22, 31.4], [-0.77, 3.94, 30.11], [-2.78, 0.16, 30.09], [-3.38, 3.08, 28.84], [-11.01, 2.09, 28.91], [-0.17, 6.87, 28.8], [-1.15, 1.68, 28.78], [-4.84, 0.98, 28.76], [-2.41, 5.48, 28.83], [-2.73, 0.14, 27.44], [-0.81, 4.0, 27.49], [-0.22, 1.04, 26.22], [-10.99, 5.73, 26.3], [-3.36, 4.86, 26.26], [-2.4, 2.44, 26.42], [-10.99, 3.17, 26.64], [-1.1, 6.23, 26.27], [-0.52, 3.75, 24.79], [-2.99, 7.49, 24.55]], "relaxed_positions_A": [[-0.81, 2.13, 6.6], [-0.81, 5.48, 6.61], [-2.88, 1.99, 7.4], [-2.89, 5.6, 7.4], [-4.13, 3.8, 7.11], [-0.05, 3.8, 7.51], [-6.21, 0.01, 7.84], [-3.68, 0.01, 8.02], [-0.53, 3.79, 9.57], [-3.07, 3.79, 9.58], [-3.1, 0.0, 10.02], [-1.04, 7.58, 10.21], [-6.14, 1.93, 10.74], [-6.14, 5.64, 10.75], [-3.87, 1.7, 10.91], [-3.87, 5.89, 10.91], [-0.79, 2.12, 12.91], [-0.79, 5.47, 12.91], [-3.04, 1.88, 13.05], [-3.04, 5.71, 13.05], [-4.11, 3.79, 13.64], [-0.02, 3.79, 13.85], [-6.14, 0.0, 14.1], [-3.64, 0.0, 14.2], [-0.56, 3.79, 15.85], [-3.06, 3.79, 15.95], [-3.1, 0.0, 16.2], [-1.04, 0.0, 16.41], [-6.12, 1.92, 17.0], [-6.12, 5.67, 17.0], [-3.86, 1.68, 17.14], [-3.86, 5.91, 17.14], [-0.72, 2.04, 19.15], [-0.75, 5.49, 19.1], [-2.97, 1.87, 19.24], [-3.01, 5.77, 19.28], [-4.01, 3.79, 19.86], [-0.22, 3.79, 20.21], [-6.05, 7.6, 20.19], [-3.55, 0.05, 20.54], [-2.3, 5.11, 23.95], [-2.32, 3.98, 21.71], [-2.2, 7.41, 22.08], [-1.32, 1.65, 23.87], [-6.41, 3.04, 24.31], [-7.47, 5.67, 23.83], [-4.79, 1.52, 23.83], [-5.12, 5.9, 24.53], [-6.96, 2.13, 6.6], [-6.96, 5.48, 6.61], [-9.03, 1.99, 7.4], [-9.03, 5.6, 7.4], [-10.28, 3.8, 7.11], [-6.2, 3.8, 7.51], [-0.06, 0.01, 7.84], [-9.83, 0.01, 8.02], [-6.68, 3.79, 9.57], [-9.22, 3.79, 9.58], [-9.24, 0.0, 10.02], [-7.18, 7.58, 10.21], [-12.28, 1.93, 10.74], [-12.29, 5.64, 10.75], [-10.02, 1.7, 10.91], [-10.02, 5.89, 10.91], [-6.93, 2.12, 12.91], [-6.93, 5.47, 12.91], [-9.19, 1.88, 13.05], [-9.19, 5.71, 13.05], [-10.26, 3.79, 13.64], [-6.17, 3.79, 13.85], [-12.28, 0.0, 14.1], [-9.79, 0.0, 14.2], [-6.71, 3.79, 15.85], [-9.21, 3.79, 15.95], [-9.25, 0.0, 16.2], [-7.19, 0.0, 16.41], [-12.27, 1.92, 17.0], [-12.27, 5.67, 17.0], [-10.01, 1.68, 17.14], [-10.01, 5.91, 17.14], [-6.92, 2.14, 19.16], [-6.86, 5.43, 19.15], [-9.24, 1.84, 19.31], [-9.12, 5.56, 19.27], [-10.36, 3.8, 19.95], [-6.12, 3.78, 20.3], [-0.09, 7.54, 20.77], [-9.89, 7.41, 20.33], [-7.84, 3.77, 22.82], [-9.86, 2.59, 22.0], [-9.31, 0.27, 22.29], [-7.24, 7.5, 22.45], [-3.2, 3.02, 24.28], [-9.91, 7.05, 24.28], [-10.72, 1.95, 24.66], [-11.01, 5.13, 23.96], [-6.29, 4.83, 36.38], [-4.84, 2.03, 36.45], [-9.53, 1.04, 36.37], [-8.55, 6.25, 36.44], [-4.84, 6.86, 36.64], [-7.27, 2.46, 36.44], [-6.84, 0.17, 35.42], [-8.98, 3.97, 35.42], [-9.51, 6.9, 33.95], [-4.84, 5.97, 33.99], [-6.31, 3.11, 33.96], [-7.29, 5.5, 34.02], [-10.99, 4.83, 33.99], [-8.53, 1.71, 34.02], [-8.91, 3.97, 32.72], [-6.91, 0.18, 32.72], [-6.32, 4.84, 31.44], [-4.84, 1.99, 31.44], [-9.49, 1.07, 31.44], [-8.55, 6.24, 31.44], [-4.84, 6.91, 31.44], [-7.26, 2.45, 31.44], [-6.89, 0.18, 30.16], [-8.92, 3.96, 30.17], [-9.48, 6.85, 28.89], [-4.83, 5.96, 28.88], [-6.33, 3.07, 28.88], [-7.25, 5.47, 28.95], [-10.99, 4.79, 28.84], [-8.55, 1.69, 28.92], [-8.87, 4.05, 27.57], [-6.99, 0.14, 27.56], [-6.33, 4.88, 26.47], [-4.84, 2.02, 26.28], [-9.49, 1.01, 26.53], [-8.5, 6.23, 26.06], [-4.86, 7.03, 26.51], [-7.33, 2.44, 26.38], [-6.77, 0.25, 24.86], [-9.08, 3.8, 24.84], [-0.14, 1.04, 36.38], [-10.98, 5.82, 36.45], [-3.38, 4.83, 36.37], [-2.4, 2.46, 36.44], [-10.99, 3.07, 36.64], [-1.12, 6.25, 36.44], [-0.7, 3.96, 35.42], [-2.83, 0.17, 35.42], [-3.36, 3.11, 33.95], [-10.98, 2.18, 33.99], [-0.16, 6.9, 33.96], [-1.14, 1.71, 34.02], [-4.84, 1.04, 33.99], [-2.38, 5.5, 34.02], [-2.77, 0.18, 32.72], [-0.76, 3.97, 32.72], [-0.17, 1.05, 31.44], [-10.99, 5.78, 31.44], [-3.34, 4.86, 31.44], [-2.41, 2.45, 31.44], [-10.99, 3.12, 31.44], [-1.12, 6.24, 31.44], [-0.76, 3.96, 30.14], [-2.77, 0.18, 30.13], [-3.36, 3.1, 28.91], [-10.99, 2.14, 28.96], [-0.17, 6.89, 28.86], [-1.15, 1.7, 28.8], [-4.83, 1.0, 28.78], [-2.4, 5.5, 28.86], [-2.73, 0.17, 27.46], [-0.78, 4.02, 27.53], [-0.23, 1.04, 26.15], [-10.98, 5.74, 26.35], [-3.35, 4.87, 26.29], [-2.41, 2.48, 26.47], [-10.98, 3.15, 26.64], [-1.09, 6.24, 26.3], [-0.52, 3.79, 24.82], [-2.95, 7.51, 24.55]], "largest_force_eV_per_A": 0.042}, "notes_on_the_results": {"warnings": ["The Fermi level has reached r²SCAN's own valence band, whose carriers hold it back, so the barriers are less sure. The edges are read just behind the relaxed atoms.", "The joined cell has rearranged, moving an atom of Cu in AgCu₂PS₄ by 3.6 Å, and another search could end elsewhere.", "The crystals have begun to react or mix, and the values include that. These atoms have lost at least half of their shortest bonds to their own crystal, and are bonded to the other: 2 S of AgCu₂PS₄ (from Cu to Ti), 1 P of AgCu₂PS₄ (from S to Ti), 2 S of AgCu₂PS₄ (from P to Si) and 1 S of AgCu₂PS₄ (from P to Ti)."]}, "run_times": ["structure search with the learned potential PET-MAD and D3 (176 atoms): 389 s on 16 vCPUs (Intel Xeon).", "r²SCAN+rVV10 potentials and edges of a bulk crystal in our DFT code (16 atoms): 9 s on 16 vCPUs (AMD EPYC).", "HSE06 band edges of a bulk crystal in our DFT code (16 atoms): 15 s on 16 vCPUs (AMD EPYC).", "r²SCAN+rVV10 relaxation of a slab in our DFT code, 7 runs (80 to 176 atoms): 79 to 1,347 s each on 16 vCPUs (AMD EPYC, Intel Xeon).", "r²SCAN+rVV10 single point of a slab in our DFT code, 3 runs (176 atoms): 256 to 336 s each on 60 vCPUs (Intel Xeon).", "r²SCAN+rVV10 single point of a slab in our DFT code, 4 runs (80 to 96 atoms): 56 to 102 s each on 16 vCPUs (AMD EPYC)."]}